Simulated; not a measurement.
{"formula": "K2RhTe3O12", "space_group": "R-3m", "property": "magnetic ground state among collinear orders", "method": {"name": "r²SCAN", "program": "dft", "known_error": "On insulators without a U in our tests, it told rightly whether a magnet has a net moment or is an antiferromagnet in 124 of 135, missed measured ordered moments by 0.4 μB on average, and gave an order to 9 of 22 that really have none. Its competing phases and elements may have used any of our builds. Put on one zero, their energies agreed within 0.13 meV per atom in nine of ten, but about one magnetic run in fifty ended in another state."}, "notes": ["The moments are spins alone, and a site's is that within a sphere whose radius is about 0.4 of its atom's shortest bond. That holds only a third to three quarters of a 4d or 5d ion's spin.", "A label such as O2 counts that element's sites, in the structure's order.", "The values with spin–orbit coupling rest on a further run, with no atom moved and the spins started along c. All the others leave it out.", "The magnetic orders were compared without spin–orbit coupling, which is strong on Rh, and can change which is lowest."], "caution": "Some of these results are doubtful; see the notes after them.", "structure": {"cell": {"a": 7.205, "c": 17.073}, "sites": [["K", "6c", 0, 0, 0.3705], ["Rh", "3a", 0, 0, 0], ["Te", "9d", 0.5, 0, 0.5], ["O", "18h", 0.1314, 0.8686, 0.1904], ["O", "18h", 0.1362, 0.8638, 0.9415]], "relaxed_in": "r²SCAN", "starting_structure": "a guess, made by putting other elements into another crystal's structure, and relaxing or resizing it with learned potentials"}, "values": {"magnetic_order": "antiferromagnetic", "kind_of_order_is_decided_in_this_method": true, "net_moment_μB_per_formula_unit": 0.0, "site_moments_μB": {"Rh": [0.5, -0.5], "O2": [0.09, -0.09, 0.02, -0.02]}, "with_spin_orbit": {"sizes_of_spin_moments_μB": {"Rh": 0.5}}, "without_it_on_the_same_k_points": {"sizes_of_spin_moments_μB": {"Rh": 0.5}}, "list_of_orders": [{"order": "the ground state's order (spins opposed in 1/3 of the Rh–Rh pairs at 7.05 Å, all at 7.19 Å and none at 7.23 Å)", "energy_meV_per_magnetic_atom": -7.7}, {"order": "spins opposed in all of the Rh–Rh pairs at 7.05 Å, none at 7.19 Å and none at 7.23 Å", "energy_meV_per_magnetic_atom": -6.0}, {"order": "parallel spins", "energy_meV_per_magnetic_atom": 0}, {"order": "spins opposed in 1/3 of the Rh–Rh pairs at 7.05 Å, half at 7.19 Å and all at 7.23 Å", "energy_meV_per_magnetic_atom": 1.6}]}, "ground_state": {"method": "r²SCAN", "program": "dft", "energy_above_hull_meV_per_atom": 0}, "notes_on_the_results": {"notes": ["By their coarse meshes of k-points, the list's energies can be several meV off.", "Spins are opposed in 1/3 of the Rh–Rh pairs at 7.05 Å and in 2/3 at 7.20 Å. The spins form alternating (101) layers, 5.9 Å apart. With its spins parallel, the net moment is 1.00 μB per formula unit, which counts the spin outside the spheres too.", "This is the lowest state found from 13 collinear starts. The list's distances and energies, per Rh, are from rougher runs with fewer k-points, on one structure close to the final one. With the two compared states relaxed and with the full k-points, this state lies 7.8 meV per Rh below parallel spins. The list leaves out further states, from +3.3 up.", "The starting structure's symmetry leaves electrons in a partly filled degenerate level, so strains that split it were tried too, and led to this state. Parallel spins weren't found with the same distortion, so the small difference between the two may hold more than a coupling of the spins.", "A distortion to a lower symmetry strains the crystal by up to 0.3% and shifts atoms by up to 0.10 Å, which is averaged out in the structure that is given. Before that averaging, Rh has 6 O (2 at 1.95 and 4 at 1.99 Å).", "The ground state's band edges weren't searched for again with spin–orbit coupling, so its gap with that may be too wide.", "Without a U, the gap in r²SCAN of a compound with moments on an open d shell can be several times too narrow."]}}